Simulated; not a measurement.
{"formula": "IrInH6", "space_group": "C2", "property": "effective masses", "method": {"name": "r²SCAN+rVV10 without spin–orbit coupling or phonons, as the bare bands' conductivity masses, averaged over each edge's carriers at 300 K", "program": "The DFT code and BoltzTraP2 26.3.1", "known_error": "We have no test on the edges of a gap that may lie between d levels, whose masses depend strongly on the functional."}, "notes": ["The layers lie in the ab plane.", "A carrier's mass is the harmonic mean over directions.", "The distance to the next band is the least at one k-point, among the states within 0.1 eV of the edge.", "Spin–orbit coupling on its heavy atoms can change the masses markedly.", "Coordinates of k are in the reciprocal axes of the conventional cell.", "The remaining notes are on the crystal's structure and ground state.", "The gap in r²SCAN+rVV10 is typically 20 to 30% too narrow, by our tests.", "With spin–orbit coupling a gap in r²SCAN+rVV10 is usually too narrow, so it needn't be nearer the real one than the gap without."], "structure": {"cell": {"a": 4.713, "b": 7.943, "c": 4.848, "beta": 115.84}, "sites": [["Ir", "2a", 0, 0, 0], ["In", "2a", 0, 0.663, 0], ["H", "4c", 0.1627, 0.9666, 0.7652], ["H", "4c", 0.1882, 0.1492, 0.2504], ["H", "4c", 0.2775, 0.884, 0.2628]], "relaxed_in": "r²SCAN+rVV10", "starting_structure": "a guess, made by putting other elements into another crystal's structure, and relaxing or resizing it with learned potentials"}, "values": {"electron_mass_mₑ": 0.73, "electron_masses_by_direction_mₑ": {"along b": 0.43, "at 8° from the normal to the ab plane": 0.71, "at 8° from a": 2.6}, "electron_mass_within_layers_mₑ": 0.73, "electron_density_of_states_mass_mₑ": 1.4, "effective_density_of_conduction_states_at_300_K_per_cm3": 4.4e+19, "conduction_bottom_at": "near k = (0.18, 1, −0.54)", "distance_to_the_next_conduction_band_eV": 0.86, "hole_mass_mₑ": 0.57, "hole_masses_by_direction_mₑ": {"at 4° from a": 0.28, "along b": 0.92, "at 4° from the normal to the ab plane": 1.6}, "hole_mass_within_layers_mₑ": 0.43, "hole_density_of_states_mass_mₑ": 0.72, "effective_density_of_valence_states_at_300_K_per_cm3": 1.5e+19, "valence_top_at": "Γ", "distance_to_the_next_valence_band_eV": 0.19}, "ground_state": {"method": "r²SCAN+rVV10", "program": "dft", "energy_above_hull_meV_per_atom": 0, "magnetic_order": "none"}, "run_times": {"this_property": ["r²SCAN+rVV10 single point with band energies, 2 runs (8 atoms, 5×5×5 k-mesh): 4 s (bands at 1 k-point) and 7 s (bands at 185 k-points) on 4 vCPUs (Intel Xeon).", "r²SCAN+rVV10 single point with band energies, 4 runs (8 atoms, 5×5×5 k-mesh): from 6 s (bands at 257 k-points) to 7 s (bands at 289 k-points) on 16 vCPUs, summing to 25 s.", "BoltzTraP2, band interpolation and Boltzmann transport (8 atoms, 3 bands, 691 irreducible k-points): 11 s on 4 vCPUs (AMD EPYC).", "Together these used 8.1 vCPU-minutes."]}}